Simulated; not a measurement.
{"formula": "BaCa6O(AsO4)4", "space_group": "R-3m", "property": "lattice thermal conductivity", "of": {"temperature_K": 300}, "method": {"name": "harmonic phonons by finite displacements in r²SCAN", "program": "Our DFT code for the forces and phonopy 4.13 for the interpolation, with our own scripts for the force constants and sums", "known_error": "In our tests of r²SCAN, 11 of 136 crystals with a measured structure had an imaginary mode, and in 7 crystals whose lowest mode was at 20i to 73i cm⁻¹, VASP's lay within 9 cm⁻¹ of it."}, "notes": ["Wavevectors q are in the reciprocal axes of the conventional cell.", "The remaining notes are on the crystal's structure and ground state.", "The gap in r²SCAN is typically 20 to 30% too narrow, by our tests."], "caution": "Some of these results are doubtful; see the notes after them.", "structure": {"cell": {"a": 7.249, "c": 25.952}, "sites": [["Ba", "3a", 0, 0, 0], ["Ca", "18h", 0.1535, 0.8465, 0.4373], ["As", "6c", 0, 0, 0.1343], ["As", "6c", 0, 0, 0.3171], ["O", "3b", 0, 0, 0.5], ["O", "6c", 0, 0, 0.1995], ["O", "6c", 0, 0, 0.383], ["O", "18h", 0.1252, 0.8748, 0.707], ["O", "18h", 0.1277, 0.8723, 0.116]], "relaxed_in": "r²SCAN", "starting_structure": "a guess, made by putting other elements into another crystal's structure, and relaxing or resizing it with learned potentials"}, "values": {"conductivity_W_per_m_K": null}, "ground_state": {"method": "r²SCAN", "program": "our DFT code", "energy_above_hull_meV_per_atom": 0, "magnetic_order": "none"}, "notes_on_the_results": {"notes": ["No conductivity was calculated, since the Boltzmann equation needs every phonon to be real.", "There are imaginary modes at 4 of the 4 wavevectors that were calculated. The lowest calculated mode is 81i cm⁻¹ at q = (0, 1/2, 1). It has 82% of its kinetic energy on O and 13% on Ca. O moves furthest. So the crystal would distort at 0 K, unless zero-point motion prevents it. Heat can make such a structure stable, which harmonic phonons can't show."]}, "run_times": {"this_property": ["Our DFT code, r²SCAN single point (28 atoms, 4×4×4 k-mesh): 23 s on 4 vCPUs (AMD EPYC).", "Our DFT code, r²SCAN single point, 87 runs: from 18 s (28 atoms, 4×4×4 k-mesh) to 78 s (56 atoms, 32 k-points) on 16 vCPUs, summing to 62 min.", "Our DFT code, r²SCAN DFPT permittivity and Born charges with their ground state (28 atoms, 25 k-points, further k-points of its own for the field's response): 24 s on 16 vCPUs (AMD EPYC).", "phonopy, phonon spectrum and thermal properties from given force constants (28 atoms): 9 s on 4 vCPUs (AMD EPYC).", "phonopy, phonon density of states from given force constants (28 atoms): 4 s on 4 vCPUs (AMD EPYC).", "Together these used 17 vCPU-hours."]}}